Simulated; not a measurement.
{"subject": "Segregation of O to the Σ3 (110) twist boundary of Mo (bcc)", "series": ["Guests at the Σ3 (110) twist boundary of Mo (bcc), in which the guest changes", "O at the grain boundaries of Mo (bcc), in which the boundary changes", "O at the Σ3 (110) twist boundary of bcc metals, in which the host changes"], "method": "Plane-wave PAW r²SCAN, at a cutoff of 540 eV, with no spin–orbit coupling, zero-point energy or entropy. The periodic cell has 156 sites and one guest for every 0.84 nm² of the boundary, 9.5 Å from its images. Its size is fixed, and its second boundary, whose atoms are held, is 15.6 Å away. The learned potential PET-MAD proposed forms at the boundary from 179 starts. r²SCAN relaxed 22 of those forms, mostly the likeliest to be lowest. The perfect crystal, in a cell of 128 sites, was searched likewise. The starts had the guest both on sites and in holes, and an atom that it replaces goes to the perfect crystal. The boundary has more symmetry than the whole cell, so some of the forms that were relaxed may be near copies. Only the lowest of any that match is listed. A guest beside a vacancy wasn't tried, and a large one may lie lower there. Relaxations ran to 0.015 eV/Å, looser than the program's default, on 4 k-points with a Gaussian smearing of 0.25 eV. Each energy is a single point on 23 k-points, at a smearing of 0.15 eV, with a search for lower electronic states, extrapolated to no smearing. In those the program solves a few k-points and interpolates to the rest, which isn't its default, and the search's trials take a coarser mesh. The other cells' meshes are about as dense. The other methods are such single points on r²SCAN's lowest structures, scaled to their own volume of Mo: PBEsol (510 eV, lengths × 0.9932) and RPBE (510 eV, lengths × 1.008). Neighbours are an element's atoms up to 1.25 times as far as its nearest. A segregation energy is a form's energy less that of the guest's lowest form in the perfect crystal, so a negative one means that the boundary binds it. Whether the guest would dissolve or precipitate isn't tested.", "known_errors": "In our tests on 14 cases in metals, twice the area moved the lowest segregation energy by 0.04 eV on average (6% of the mean size, and at most 0.20 eV), and the change in the work of separation by 0.05 eV on average (5% of the mean size, and at most 0.39 eV). Harder searches on other potentials found a form over 0.05 eV lower, in the bulk or at the boundary, in none of 40 random cases, and on the faces in 1 of 40.", "lab_check": "This sort missed its lab check, of segregation energies in metals. Differences between guests' enthalpies in one metal were off by 0.43 eV, or 139% of their measured size. The median of three of our higher-energy boundaries stood for a polycrystal. Ours is the lowest site's energy at 0 K, while a measurement is made hot, and averages over many sites.", "clean_boundary": {"method": "r²SCAN", "crystal": "bcc", "sigma": 3, "disorientation_deg": 60.0, "energy_J_m2": 0.673, "excess_volume_A": 0.07, "work_of_separation_J_m2": 5.39, "roomiest_hole_radius_A": 1.93, "roomiest_hole_radius_in_the_bulk_A": 1.76, "repeat_in_coincidence_cells": 1, "found_by": "A search of 2,604 trials on interatomic potentials, ranked by the learned PET-MAD, varied the grains' slide, the boundary's number of atoms and its repeat, at the crystal's composition. r²SCAN relaxed the lowest candidates, and this is the lowest of those that ended soundly, or the simplest that ties with it."}, "in_the_perfect_crystal": [{"form": "interstitial", "r²SCAN": {"nearest_site_of_the_clean_cell_A": 1.74, "guest_to_neighbours_A": {"Mo": [1.95, 1.96, 1.96, 1.96]}, "guest_Voronoi_volume_A3": 10.2, "largest_move_of_the_host_A": 0.21, "guest_Bader_charge_e": -1.24}}, {"form": "in place of Mo", "r²SCAN": {"site_without_the_guest": {"neighbours": "14 Mo at a mean 2.91 Å", "Voronoi_volume_A3": 15.6}, "guest_off_that_site_A": 1.3, "guest_to_neighbours_A": {"Mo": [2.03, 2.18, 2.18, 2.19, 2.19]}, "guest_Voronoi_volume_A3": 13.4, "largest_move_of_the_host_A": 0.18, "guest_Bader_charge_e": -1.2, "above_the_lowest_eV": 0.33}}], "at_the_boundary": [{"form": "interstitial, on the plane", "r²SCAN": {"nearest_site_of_the_clean_cell_A": 1.83, "guest_to_neighbours_A": {"Mo": [2.02, 2.03, 2.1, 2.12, 2.25, 2.26]}, "guest_Voronoi_volume_A3": 9.7, "largest_move_of_the_host_A": 0.2, "guest_Bader_charge_e": -1.29, "segregation_energy_eV": -1.5}}, {"form": "interstitial, on the plane", "r²SCAN": {"nearest_site_of_the_clean_cell_A": 1.61, "guest_to_neighbours_A": {"Mo": [1.97, 2.02, 2.07, 2.14, 2.3, 2.39]}, "guest_Voronoi_volume_A3": 9.9, "largest_move_of_the_host_A": 0.4, "guest_Bader_charge_e": -1.28, "segregation_energy_eV": -0.93}}, {"form": "interstitial, 0.4 Å from the plane", "r²SCAN": {"nearest_site_of_the_clean_cell_A": 1.69, "guest_to_neighbours_A": {"Mo": [1.97, 1.98, 1.99, 2.02]}, "guest_Voronoi_volume_A3": 10.5, "largest_move_of_the_host_A": 0.29, "guest_Bader_charge_e": -1.24, "segregation_energy_eV": -0.77}}, {"form": "interstitial, on the plane", "r²SCAN": {"nearest_site_of_the_clean_cell_A": 1.58, "guest_to_neighbours_A": {"Mo": [1.95, 2.0, 2.05, 2.16, 2.34]}, "guest_Voronoi_volume_A3": 10.0, "largest_move_of_the_host_A": 0.43, "guest_Bader_charge_e": -1.27, "segregation_energy_eV": -0.75}}, {"form": "interstitial, 2.1 Å from the plane", "r²SCAN": {"nearest_site_of_the_clean_cell_A": 1.42, "guest_to_neighbours_A": {"Mo": [1.98, 1.98, 2.1, 2.23, 2.23, 2.36]}, "guest_Voronoi_volume_A3": 9.9, "largest_move_of_the_host_A": 0.61, "guest_Bader_charge_e": -1.28, "segregation_energy_eV": -0.64}}, {"form": "interstitial, 1.1 Å from the plane", "r²SCAN": {"nearest_site_of_the_clean_cell_A": 1.56, "guest_to_neighbours_A": {"Mo": [1.97, 1.98, 2.16, 2.26, 2.28, 2.31]}, "guest_Voronoi_volume_A3": 10.0, "largest_move_of_the_host_A": 0.46, "guest_Bader_charge_e": -1.28, "segregation_energy_eV": -0.6}}, {"form": "interstitial, 2.1 Å from the plane", "r²SCAN": {"nearest_site_of_the_clean_cell_A": 1.58, "guest_to_neighbours_A": {"Mo": [1.96, 1.98, 2.06, 2.2, 2.23]}, "guest_Voronoi_volume_A3": 9.8, "largest_move_of_the_host_A": 0.4, "guest_Bader_charge_e": -1.28, "segregation_energy_eV": -0.58}}, {"form": "interstitial, 2.1 Å from the plane", "r²SCAN": {"nearest_site_of_the_clean_cell_A": 1.41, "guest_to_neighbours_A": {"Mo": [1.98, 1.98, 2.11, 2.22, 2.25, 2.37]}, "guest_Voronoi_volume_A3": 9.9, "largest_move_of_the_host_A": 0.61, "guest_Bader_charge_e": -1.28, "segregation_energy_eV": -0.58}}, {"form": "interstitial, 2.1 Å from the plane", "r²SCAN": {"nearest_site_of_the_clean_cell_A": 1.6, "guest_to_neighbours_A": {"Mo": [1.96, 1.97, 2.03, 2.19, 2.25]}, "guest_Voronoi_volume_A3": 9.9, "largest_move_of_the_host_A": 0.37, "guest_Bader_charge_e": -1.27, "segregation_energy_eV": -0.51}}, {"form": "interstitial, 2.1 Å from the plane", "r²SCAN": {"nearest_site_of_the_clean_cell_A": 1.48, "guest_to_neighbours_A": {"Mo": [1.96, 1.97, 2.04, 2.21, 2.22]}, "guest_Voronoi_volume_A3": 9.9, "largest_move_of_the_host_A": 0.48, "guest_Bader_charge_e": -1.28, "segregation_energy_eV": -0.4}}], "lowest_form": {"segregation_energy_eV": {"r²SCAN": -1.5, "PBEsol": -1.41, "RPBE": -1.27}, "agreement": "The methods agree on the sign. In r²SCAN, PBEsol and RPBE the boundary binds the guest. They span 0.23 eV, or 15% of the largest."}, "cohesion": {"method": "The cell is parted at the weakest cut that was found for the clean boundary (others may be as weak) by 13 Å of vacuum, with a dipole correction, and relaxed. The change in the work of separation is the guest's energy on the faces less that in its lowest form at the boundary (Rice and Wang's measure), so a positive one strengthens it and a negative one embrittles it. This is ideal brittle parting, with no plasticity, and it matters only as far as the guest gathers there. r²SCAN relaxed 3 of the potential's forms on the faces.", "lab_check": "This sort passed its lab check, of the sign of a guest's effect on cohesion in metals. Most of those measurements are loose, and the size of the change is unchecked.", "with_the_guest_in_its_lowest_form_on_or_just_under_either_face": {"form": "added, 1.2 Å beyond the outermost plane of a face", "r²SCAN": {"guest_to_neighbours_A": {"Mo": [2.03, 2.03, 2.05]}, "largest_move_of_the_host_A": 0.12, "guest_Bader_charge_e": -1.13, "change_in_work_function_eV": 0.04, "segregation_energy_eV": -4.1}, "change_in_work_of_separation_eV_per_guest": {"r²SCAN": -2.61, "PBEsol": -2.63, "RPBE": -2.76}, "at_this_coverage": {"r²SCAN": {"J_m2": -0.5, "percent_of_the_clean_work": -9.2}}, "agreement": "The methods agree on the sign. In r²SCAN, PBEsol and RPBE it lowers the work of separation of the boundary. They span 0.15 eV, or 5% of the largest."}, "with_the_guest_left_where_that_cut_finds_it": "the same form"}, "structure": {"about": "The lowest form at the boundary, relaxed in r²SCAN, in Å, from the guest outwards. The boundary is normal to z.", "cell": [[7.718, 5.457, 0.0], [-7.718, 5.457, 0.0], [-1.294, -1.03, 29.101]], "atoms": "O 0.00 0.00 0.00; Mo -0.73 -1.37 -1.30; Mo 0.74 -1.40 1.27; Mo 0.69 1.56 1.23; Mo -0.67 1.58 -1.24; Mo -1.93 -0.33 1.11; Mo 1.94 -0.30 -1.13; Mo -1.93 2.43 1.12; Mo 1.94 2.45 -1.14; Mo 3.23 0.58 1.18; Mo -3.22 0.63 -1.20; Mo -0.61 0.56 3.39; Mo 0.63 0.60 -3.41; Mo 1.93 -3.05 -1.13; Mo -1.91 -3.07 1.11; Mo 1.95 -0.34 3.39; Mo -1.94 -0.30 -3.41; Mo -3.22 -2.13 -1.22; Mo 0.63 -2.13 -3.41; Mo -0.62 -2.17 3.39; Mo 3.23 -2.18 1.19; Mo -0.65 -3.98 -1.20; Mo 0.66 -4.02 1.19; Mo 0.67 4.20 1.18; Mo -0.66 4.23 -1.20; Mo 1.96 2.39 3.40; Mo -1.95 2.43 -3.42; Mo -4.48 0.57 1.18; Mo 4.50 0.62 -1.20; Mo -0.63 3.30 3.39; Mo -3.18 -1.25 3.37; Mo 3.20 -1.21 -3.39; Mo 0.64 3.34 -3.40; Mo -3.19 1.46 3.39; Mo 3.20 1.50 -3.40; Mo -1.96 -3.06 -3.45; Mo 1.97 -3.10 3.42; Mo -4.48 -2.14 1.17; Mo 4.50 -2.10 -1.19; Mo -4.51 -1.22 -3.41; Mo 0.66 -1.27 5.61; Mo 4.53 -1.26 3.39; Mo -0.65 -1.22 -5.63; Mo 0.66 1.47 5.61; Mo 4.53 1.47 3.38; Mo -4.51 1.51 -3.40; Mo -0.65 1.51 -5.63; Mo -5.78 -0.31 -1.13; Mo 5.79 -0.33 1.11; Mo -1.91 -0.35 5.60; Mo 1.92 -0.31 -5.62; Mo 0.64 -4.86 -3.40; Mo -0.62 -4.90 3.38; Mo -1.91 2.37 5.60; Mo 1.92 2.42 -5.62; Mo 3.24 0.56 5.61; Mo -3.23 0.61 -5.63; Mo -1.91 -3.08 5.60; Mo 1.92 -3.04 -5.63; Mo -5.77 -0.35 3.39; Mo 5.78 -0.31 -3.41; Mo -3.23 -2.12 -5.63; Mo 3.24 -2.17 5.61; Mo -0.65 -3.95 -5.63; Mo 0.66 -4.00 5.61; Mo 0.66 4.19 5.61; Mo -0.65 4.24 -5.63; Mo -4.47 0.55 5.61; Mo 4.48 0.60 -5.64; Mo -4.48 -2.17 5.61; Mo 4.49 -2.12 -5.63; Mo -0.63 0.55 7.83; Mo 0.64 0.60 -7.86; Mo 5.80 -0.35 5.60; Mo 1.95 -0.35 7.83; Mo -5.80 -0.30 -5.63; Mo -1.93 -0.31 -7.86; Mo -0.63 -2.18 7.83; Mo 0.64 -2.13 -7.85; Mo 1.95 2.37 7.83; Mo -1.93 2.42 -7.85; Mo -0.63 3.28 7.83; Mo 0.64 3.33 -7.85; Mo -3.20 -1.27 7.84; Mo 3.21 -1.22 -7.86; Mo -3.20 1.46 7.84; Mo 3.21 1.51 -7.85; Mo 1.95 -3.08 7.83; Mo -1.94 -3.04 -7.86; Mo 4.52 -1.27 7.84; Mo -4.51 -1.22 -7.86; Mo 4.52 1.46 7.84; Mo -4.51 1.51 -7.85; Mo 0.64 -4.86 -7.86; Mo -0.63 -4.91 7.83; Mo -5.77 -0.35 7.83; Mo 5.78 -0.31 -7.86; Mo 0.65 -1.27 10.04; Mo 0.65 1.46 10.04; Mo -0.64 -1.22 -10.08; Mo -0.64 1.51 -10.08; Mo -1.92 -0.36 10.05; Mo 1.93 -0.30 -10.09; Mo -1.92 2.37 10.05; Mo 1.93 2.42 -10.09; Mo 3.23 0.54 10.05; Mo -3.22 0.61 -10.08; Mo -1.92 -3.09 10.05; Mo 1.93 -3.03 -10.09; Mo 3.23 -2.18 10.05; Mo -3.22 -2.12 -10.08; Mo 0.65 -4.00 10.04; Mo -0.64 -3.95 -10.08; Mo 0.65 4.19 10.04; Mo -0.64 4.24 -10.08; Mo -4.49 0.54 10.05; Mo 4.50 0.61 -10.08; Mo -4.49 -2.19 10.05; Mo 4.50 -2.12 -10.08; Mo 5.79 -0.36 10.05; Mo -5.79 -0.31 -10.08; Mo -0.63 0.54 12.24; Mo 0.65 0.61 -12.30; Mo 1.92 -0.35 12.24; Mo -1.92 -0.31 -12.29; Mo -0.63 -2.19 12.24; Mo 0.65 -2.12 -12.30; Mo 1.92 2.38 12.24; Mo -1.92 2.42 -12.29; Mo -0.63 3.27 12.24; Mo 0.65 3.34 -12.30; Mo 1.92 -3.08 12.24; Mo 3.22 -1.22 -12.31; Mo -3.21 -1.29 12.31; Mo -3.21 1.44 12.31; Mo -1.92 -3.03 -12.29; Mo 3.22 1.51 -12.30; Mo -4.50 -1.22 -12.31; Mo 4.50 -1.29 12.31; Mo 4.50 1.44 12.31; Mo -4.50 1.51 -12.30; Mo -0.63 -4.92 12.24; Mo 0.65 -4.85 -12.30; Mo -5.79 -0.35 12.24; Mo 5.79 -0.31 -12.29; Mo -0.64 -1.23 -14.49; Mo -0.64 1.50 -14.49; Mo 0.64 -1.32 14.54; Mo 0.64 1.41 14.54; Mo -3.20 0.62 -14.50; Mo -3.20 -2.11 -14.50; Mo -0.64 -3.96 -14.49; Mo 0.64 -4.05 14.54; Mo -0.64 4.23 -14.49; Mo 4.52 0.62 -14.50; Mo 4.52 -2.11 -14.50; Mo -7.07 -1.32 14.54"}, "run_times": ["relaxations with the learned potential PET-MAD, which propose the guest's sites, 3 runs (128 to 156 atoms): 91 to 738 s each on 16 vCPUs (AMD EPYC, Intel Xeon).", "r²SCAN relaxation, 5 runs (128 to 129 atoms): 162 to 527 s each on 8 vCPUs (AMD EPYC).", "r²SCAN single point, with a search for lower electronic states, in the DFT code, 5 runs (128 to 157 atoms): 36 to 111 s each on one H200.", "PBEsol stresses of the perfect crystal, for its lattice, in the DFT code (1 atoms): 5 s on 16 vCPUs (AMD EPYC).", "PBEsol single point, with a search for lower electronic states, in the DFT code (129 atoms): 242 s on 16 vCPUs (AMD EPYC).", "PBEsol single point, with a search for lower electronic states, in the DFT code, 5 runs (128 to 157 atoms): 29 to 57 s each on one H200.", "RPBE stresses of the perfect crystal, for its lattice, in the DFT code (1 atoms): 4 s on 16 vCPUs (AMD EPYC).", "RPBE single point, with a search for lower electronic states, in the DFT code (129 atoms): 234 s on 16 vCPUs (AMD EPYC).", "RPBE single point, with a search for lower electronic states, in the DFT code, 5 runs (128 to 157 atoms): 29 to 64 s each on one H200.", "r²SCAN relaxation, 30 runs (156 to 157 atoms): 330 to 780 s each on 16 vCPUs (AMD EPYC, Intel Xeon).", "r²SCAN single point, with a search for lower electronic states, in the DFT code, 19 runs (156 to 157 atoms): 1,712 to 2,205 s each on 16 vCPUs (AMD EPYC, Intel Xeon).", "r²SCAN relaxation, 6 runs (156 to 157 atoms): 20 to 27 s each on one H200."]}